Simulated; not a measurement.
{"material": "P4/nmm SrHCl(001) on R3m MoS₂(0001)", "family": "junctions of semiconductors and insulators", "design": {"substrate": "MoS2 R3m", "film": "SrHCl", "fit": 1}, "method": "One abrupt interface between two stoichiometric slabs in vacuum, at 0 K, with the film strained to the substrate. Indices are on the axes of each space group's standard setting. Each crystal was relaxed beforehand in r²SCAN+rVV10 in VASP. The learned potential PET-MAD ranked its faces and endings, and with D3 chose the arrangement, and but for magnetic metals and some other magnets set the film's thinning and inner displacements and each slab's far face, which DFT holds as they are. r²SCAN+rVV10 in our DFT code (PAW, 480 eV, dipole correction) relaxed up to 6 Å on each side of the interface, and the same atoms of each slab alone, for up to three pairs of endings. The values are those of the pair with the highest work of separation less the cost of its two cuts, which is the potential's less what the bare slabs gain in DFT. Band edges are those of the unstrained bulk crystals in HSE06, plus any spin–orbit shift from r²SCAN in VASP, lined up by the atoms' potentials in each slab's middle, and followed to the interface along any field there.", "check_against_measurements": {"summary": "The valence offsets were compared with published measurements on 103 pairs, whatever face was measured, and the conduction offsets on 40, many of them derived from measured gaps. They were 0.91 and 0.93 eV off (root mean square). Half of the valence offsets were within 0.38 eV, but 19 missed by over 1 eV, and the worst by 3.9 eV. Sorted afterwards, those with a face that is said to be made neutral by a partly filled plane, or with a warning of a field, did no better than predicting no change, and those with a gap of over 6 eV were about 1.2 eV off. The work and the dipole are unchecked. About a fifth of the library was added after this comparison: most of its magnets, ordered alloys and semimetals, every crystal of over 24 atoms, and those with Pr, Nd or a noble gas.", "properties": {"valence offset": {"bar": "missed, with a mean error in a change of 0.92 eV, against a bar of 0.35 and 1.76 for predicting no change", "least_change_taken_as_resolved": "0.95 eV"}, "conduction offset": {"bar": "missed, with a mean error in a change of 0.70 eV, against a bar of 0.35 and 1.42 for predicting no change", "least_change_taken_as_resolved": "0.95 eV"}}}, "known_limit": "Our DFT code often warns that a k-mesh, which is shifted off Γ, lacks the crystal's symmetry. For 107 bulk crystals with that warning, the HSE06 gaps were within 0.1 eV of VASP's. Its effect on the slabs is untested.", "warnings": ["Nothing tests how far the two crystals would react in time, or whether this interface could be grown. Other faces, endings or oxygen contents can give very different values."], "substrate": {"formula": "MoS2", "space_group": "R3m", "lattice_lengths_A": [3.178, 3.178, 18.608], "face": "(0001)", "cells_in_the_ending": 1, "outer_planes_before_relaxing": "S, Mo at 1.6 Å", "on_the_relaxed_bare_face": "each element's outermost atom lies at a depth of 0.0 Å for S and 1.6 Å for Mo", "hse06_gap_eV": 1.41, "r2scan_rvv10_gap_without_spin_orbit_coupling_eV": 1.02, "spin_orbit_coupling_included": true, "bare_ionisation_energy_eV": 5.74, "bare_electron_affinity_eV": 4.33}, "film": {"formula": "SrHCl", "space_group": "P4/nmm", "lattice_lengths_A": [4.085, 4.085, 6.942], "face": "(001)", "cells_in_the_ending": 1, "outer_planes_before_relaxing": "Cl, Sr at 1.0 Å, H₂ at 2.4 Å", "on_the_relaxed_bare_face": "each element's outermost atom lies at a depth of 0.0 Å for Cl, 1.2 Å for Sr and 2.6 Å for H", "note": "The lattice lengths are the unstrained crystal's, and the bare levels the strained film's.", "hse06_gap_eV": 5.04, "r2scan_rvv10_gap_without_spin_orbit_coupling_eV": 4.34, "spin_orbit_coupling_included": true, "bare_ionisation_energy_eV": 7.02, "bare_electron_affinity_eV": 1.98}, "fit": "5 cells of SrHCl(001) on 9 of MoS₂(0001), with [110] along [10-10], in 78.7 Å² and 198 atoms; the film is strained by −1.0% and −4.7% in the plane and +3.5% along its normal", "values": {"valence_offset_eV": -1.36, "conduction_offset_eV": 2.27, "work_of_separation_J_per_m2": 0.24, "shortest_distance_across_A": 3.44, "interface_dipole_eV": -0.07, "alignment": "straddling (type I), with the lower conduction edge in MoS₂ and the higher valence edge in MoS₂"}, "standard_errors": {}, "definitions": {"valence_offset_eV": "The film's valence edge less the substrate's.", "conduction_offset_eV": "The film's conduction edge less the substrate's.", "work_of_separation_J_per_m2": "The energy to part the interface into two relaxed slabs, with the film still strained.", "shortest_distance_across_A": "The shortest distance between an atom of the substrate and one of the film.", "interface_dipole_eV": "How far joining raises the film's levels against the substrate's, from where a common vacuum level puts them."}, "search": ["the learned potential PET-MAD, with D3's dispersion, relaxed 32 placings, and has a work of separation of 0.32 J/m² for this one", "MoS₂ ends, before relaxing and in one cell of its face, in S, Mo at 1.6 Å", "SrHCl ends, before relaxing and in one cell of its face, in Cl, Sr at 1.0 Å, H₂ at 2.4 Å"], "other_endings": [], "bonding": "shortest distance across 3.44 Å (Cl–S, the film's atom first); contacts within 1.17 times their covalent radii and 0.7 Å of both atoms' shortest: none", "structure": {"cell_A": [[0.0, 5.504, 0.0], [-14.299, -2.752, 0.0], [0.0, 0.0, 57.6]], "symbols": "S Mo S S Mo S S Mo S S Mo S S Mo S S Mo S S Mo S S Mo S S Mo S S Mo S S Mo S S Mo S S Mo S S Mo S S Mo S S Mo S S Mo S S Mo S S Mo S S Mo S S Mo S S Mo S S Mo S S Mo S S Mo S S Mo S S Mo S S Mo S S Mo S S Mo S S Mo S S Mo S S Mo S S Mo S S Mo S S Mo S Cl Sr H H Sr Cl Cl Sr H H Sr Cl Cl Sr H H Sr Cl Cl Sr H H Sr Cl Cl Sr H H Sr Cl Cl Sr H H Sr Cl Cl Sr H H Sr Cl Cl Sr H H Sr Cl Cl Sr H H Sr Cl Cl Sr H H Sr Cl Cl Sr H H Sr Cl Cl Sr H H Sr Cl Cl Sr H H Sr Cl Cl Sr H H Sr Cl Cl Sr H H Sr Cl", "substrate_atoms": 108, "positions_from_the_learned_potential_A": [[-11.12, 0.93, 6.72], [-11.12, 2.76, 8.27], [-11.12, 0.93, 9.82], [-12.71, 0.0, 12.86], [-12.71, 1.83, 14.41], [-12.71, 0.0, 15.97], [-12.71, 1.83, 19.06], [-11.12, 0.92, 20.62], [-12.71, 1.83, 22.17], [-11.12, 0.9, 25.2], [-11.11, 2.73, 26.75], [-11.12, 0.89, 28.31], [-7.95, 0.93, 6.72], [-7.95, 2.76, 8.27], [-7.95, 0.93, 9.82], [-9.53, 0.0, 12.86], [-9.53, 1.83, 14.41], [-9.53, 0.0, 15.97], [-9.53, 1.83, 19.06], [-7.94, 0.92, 20.62], [-9.53, 1.83, 22.17], [-7.94, 0.91, 25.19], [-7.94, 2.75, 26.75], [-7.94, 0.92, 28.3], [-9.53, -1.83, 6.72], [-9.54, 0.01, 8.27], [-9.53, -1.82, 9.82], [-11.12, 2.75, 12.86], [-11.12, -0.92, 14.41], [-11.12, 2.75, 15.97], [-11.12, -0.92, 19.06], [-9.53, 3.67, 20.62], [-11.12, -0.92, 22.17], [-9.53, 3.66, 25.19], [-9.53, -0.01, 26.75], [-9.52, 3.67, 28.31], [-4.77, 0.93, 6.72], [-4.77, 2.76, 8.27], [-4.77, 0.93, 9.82], [-6.36, 0.0, 12.86], [-6.36, 1.83, 14.41], [-6.36, 0.0, 15.97], [-6.36, 1.83, 19.06], [-4.77, 0.92, 20.62], [-6.36, 1.83, 22.17], [-4.76, 0.9, 25.2], [-4.76, 2.73, 26.76], [-4.76, 0.89, 28.31], [-6.36, 3.68, 6.72], [-6.36, 0.01, 8.27], [-6.36, 3.68, 9.82], [-7.94, 2.75, 12.86], [-7.94, -0.92, 14.41], [-7.94, 2.75, 15.97], [-7.94, -0.92, 19.06], [-6.36, 3.67, 20.62], [-7.94, -0.92, 22.17], [-6.35, 3.66, 25.2], [-6.35, -0.02, 26.75], [-6.35, 3.65, 28.31], [-1.59, 0.93, 6.72], [-1.59, 2.76, 8.27], [-1.59, 0.93, 9.82], [-3.18, 0.0, 12.86], [-3.18, 1.83, 14.41], [-3.18, 0.0, 15.97], [-3.18, 1.83, 19.06], [-1.59, 0.92, 20.62], [-3.18, 1.83, 22.17], [-1.58, 0.91, 25.2], [-1.59, 2.75, 26.75], [-1.58, 0.92, 28.3], [-3.18, 3.68, 6.72], [-3.18, 0.01, 8.27], [-3.18, 3.68, 9.82], [-4.77, 2.75, 12.86], [-4.77, 4.59, 14.41], [-4.77, 2.75, 15.97], [-4.77, -0.92, 19.06], [-3.18, 3.67, 20.62], [-4.77, -0.92, 22.17], [-3.18, 3.66, 25.2], [-3.17, -0.02, 26.75], [-3.17, 3.66, 28.31], [-12.71, -1.83, 6.72], [-12.71, 0.01, 8.27], [-12.71, -1.82, 9.82], [-0.0, 0.0, 12.86], [-0.0, 1.83, 14.41], [-14.3, -2.75, 15.97], [-0.0, 1.83, 19.06], [-12.71, -1.83, 20.62], [-14.3, -0.92, 22.17], [-12.7, -1.85, 25.2], [-12.71, -0.02, 26.75], [-12.7, -1.86, 28.31], [-0.0, 3.68, 6.72], [-0.0, 0.01, 8.27], [-0.0, 3.68, 9.82], [-1.59, 2.75, 12.86], [-1.59, 4.59, 14.41], [-1.59, 2.75, 15.97], [-1.59, 4.59, 19.06], [-0.0, 3.67, 20.62], [-1.59, 4.59, 22.17], [-14.29, 0.91, 25.19], [-14.29, 2.74, 26.75], [-14.3, 0.91, 28.31], [-4.72, -0.45, 50.88], [-1.86, 5.05, 49.7], [-3.29, 3.68, 48.26], [-3.29, 0.92, 48.26], [-4.72, -0.45, 46.82], [-1.86, 5.05, 45.71], [-4.72, -0.45, 43.61], [-1.86, 5.05, 42.52], [-3.29, 3.68, 41.07], [-3.29, 0.92, 41.07], [-4.72, -0.45, 39.62], [-1.86, 5.05, 38.52], [-4.72, -0.45, 36.43], [-1.86, 5.05, 35.28], [-3.29, 3.68, 33.88], [-3.29, 0.93, 33.88], [-4.72, -0.44, 32.39], [-1.86, 5.04, 31.38], [-10.44, -0.45, 50.88], [-7.58, -0.45, 49.7], [-9.01, 3.68, 48.26], [-9.01, 0.92, 48.26], [-10.44, -0.45, 46.82], [-7.58, -0.45, 45.71], [-10.44, -0.45, 43.61], [-7.58, -0.45, 42.52], [-9.01, 3.68, 41.07], [-9.01, 0.92, 41.07], [-10.44, -0.45, 39.62], [-7.58, -0.45, 38.52], [-10.44, -0.45, 36.43], [-7.58, -0.45, 35.28], [-9.01, 3.68, 33.88], [-9.01, 0.93, 33.88], [-10.44, -0.45, 32.41], [-7.58, -0.46, 31.38], [-7.58, 2.3, 50.88], [-4.72, 2.3, 49.7], [-6.15, 0.92, 48.26], [-6.15, 3.68, 48.26], [-7.58, 2.3, 46.82], [-4.72, 2.3, 45.71], [-7.58, 2.3, 43.61], [-4.72, 2.3, 42.52], [-6.15, 0.92, 41.07], [-6.15, 3.68, 41.07], [-7.58, 2.3, 39.62], [-4.72, 2.3, 38.52], [-7.58, 2.3, 36.43], [-4.72, 2.3, 35.28], [-6.15, 0.93, 33.88], [-6.15, 3.68, 33.88], [-7.58, 2.3, 32.39], [-4.72, 2.32, 31.39], [-1.86, 2.3, 50.88], [-13.3, -0.45, 49.7], [-0.43, 0.92, 48.26], [-0.43, 3.68, 48.26], [-1.87, 2.3, 46.82], [-13.3, -0.45, 45.71], [-1.86, 2.3, 43.61], [-13.3, -0.45, 42.52], [-0.43, 0.92, 41.07], [-0.43, 3.68, 41.07], [-1.86, 2.3, 39.62], [-13.3, -0.45, 38.52], [-1.86, 2.3, 36.43], [-13.3, -0.45, 35.29], [-0.43, 0.93, 33.88], [-0.43, 3.68, 33.88], [-1.86, 2.3, 32.39], [-13.29, -0.44, 31.39], [-13.3, 2.3, 50.88], [-10.44, 2.3, 49.7], [-11.87, 0.92, 48.26], [-11.87, -1.83, 48.26], [-13.3, 2.3, 46.82], [-10.44, 2.3, 45.71], [-13.3, 2.3, 43.61], [-10.44, 2.3, 42.52], [-11.87, 0.92, 41.07], [-11.87, -1.83, 41.07], [-13.3, 2.3, 39.62], [-10.44, 2.3, 38.52], [-13.3, 2.3, 36.43], [-10.44, 2.3, 35.29], [-11.87, 0.93, 33.89], [-11.87, -1.83, 33.89], [-13.3, 2.31, 32.41], [-10.44, 2.31, 31.39]], "relaxed_positions_A": [[-11.12, 0.93, 6.72], [-11.12, 2.76, 8.27], [-11.12, 0.93, 9.82], [-12.71, 0.0, 12.86], [-12.71, 1.83, 14.41], [-12.71, 0.0, 15.97], [-12.71, 1.83, 19.06], [-11.12, 0.92, 20.62], [-12.71, 1.83, 22.17], [-11.12, 0.91, 25.2], [-11.12, 2.74, 26.75], [-11.12, 0.9, 28.3], [-7.95, 0.93, 6.72], [-7.95, 2.76, 8.27], [-7.95, 0.93, 9.82], [-9.53, 0.0, 12.86], [-9.53, 1.83, 14.41], [-9.53, 0.0, 15.97], [-9.53, 1.83, 19.06], [-7.94, 0.92, 20.62], [-9.53, 1.83, 22.17], [-7.94, 0.91, 25.2], [-7.94, 2.75, 26.75], [-7.94, 0.92, 28.3], [-9.53, -1.83, 6.72], [-9.54, 0.01, 8.27], [-9.53, -1.82, 9.82], [-11.12, 2.75, 12.86], [-11.12, -0.92, 14.41], [-11.12, 2.75, 15.97], [-11.12, -0.92, 19.06], [-9.53, 3.67, 20.62], [-11.12, -0.92, 22.17], [-9.53, 3.67, 25.2], [-9.53, -0.0, 26.75], [-9.53, 3.67, 28.3], [-4.77, 0.93, 6.72], [-4.77, 2.76, 8.27], [-4.77, 0.93, 9.82], [-6.36, 0.0, 12.86], [-6.36, 1.83, 14.41], [-6.36, 0.0, 15.97], [-6.36, 1.83, 19.06], [-4.77, 0.92, 20.62], [-6.36, 1.83, 22.17], [-4.76, 0.91, 25.2], [-4.76, 2.74, 26.75], [-4.76, 0.9, 28.3], [-6.36, 3.68, 6.72], [-6.36, 0.01, 8.27], [-6.36, 3.68, 9.82], [-7.94, 2.75, 12.86], [-7.94, -0.92, 14.41], [-7.94, 2.75, 15.97], [-7.94, -0.92, 19.06], [-6.36, 3.67, 20.62], [-7.94, -0.92, 22.17], [-6.35, 3.66, 25.2], [-6.35, -0.01, 26.75], [-6.35, 3.66, 28.31], [-1.59, 0.93, 6.72], [-1.59, 2.76, 8.27], [-1.59, 0.93, 9.82], [-3.18, 0.0, 12.86], [-3.18, 1.83, 14.41], [-3.18, 0.0, 15.97], [-3.18, 1.83, 19.06], [-1.59, 0.92, 20.62], [-3.18, 1.83, 22.17], [-1.59, 0.91, 25.2], [-1.59, 2.75, 26.75], [-1.58, 0.92, 28.3], [-3.18, 3.68, 6.72], [-3.18, 0.01, 8.27], [-3.18, 3.68, 9.82], [-4.77, 2.75, 12.86], [-4.77, 4.59, 14.41], [-4.77, 2.75, 15.97], [-4.77, -0.92, 19.06], [-3.18, 3.67, 20.62], [-4.77, -0.92, 22.17], [-3.18, 3.66, 25.2], [-3.17, -0.01, 26.75], [-3.17, 3.66, 28.31], [-12.71, -1.83, 6.72], [-12.71, 0.01, 8.27], [-12.71, -1.82, 9.82], [0.0, 0.0, 12.86], [0.0, 1.83, 14.41], [-14.3, -2.75, 15.97], [0.0, 1.83, 19.06], [-12.71, -1.83, 20.62], [-14.3, -0.92, 22.17], [-12.7, -1.84, 25.2], [-12.71, -0.01, 26.75], [-12.7, -1.85, 28.3], [-0.0, 3.68, 6.72], [-0.0, 0.01, 8.27], [-0.0, 3.68, 9.82], [-1.59, 2.75, 12.86], [-1.59, 4.59, 14.41], [-1.59, 2.75, 15.97], [-1.59, 4.59, 19.06], [0.0, 3.67, 20.62], [-1.59, 4.59, 22.17], [-14.29, 0.91, 25.2], [-14.3, 2.75, 26.75], [-14.3, 0.92, 28.3], [-4.72, -0.45, 50.96], [-1.86, 5.05, 49.78], [-3.29, 3.67, 48.34], [-3.3, 0.92, 48.34], [-4.73, -0.45, 46.89], [-1.86, 5.05, 45.79], [-4.72, -0.45, 43.69], [-1.86, 5.05, 42.6], [-3.29, 3.67, 41.15], [-3.29, 0.92, 41.14], [-4.72, -0.46, 39.69], [-1.86, 5.05, 38.6], [-4.72, -0.45, 36.5], [-1.86, 5.05, 35.43], [-3.29, 3.67, 33.99], [-3.29, 0.92, 33.99], [-4.72, -0.45, 32.56], [-1.86, 5.03, 31.43], [-10.44, -0.45, 50.96], [-7.58, -0.45, 49.78], [-9.01, 3.67, 48.34], [-9.01, 0.92, 48.34], [-10.45, -0.45, 46.89], [-7.58, -0.45, 45.79], [-10.44, -0.45, 43.69], [-7.58, -0.45, 42.6], [-9.01, 3.67, 41.15], [-9.01, 0.92, 41.14], [-10.44, -0.46, 39.69], [-7.58, -0.45, 38.6], [-10.44, -0.45, 36.5], [-7.58, -0.46, 35.43], [-9.01, 3.67, 33.99], [-9.01, 0.92, 33.99], [-10.44, -0.45, 32.56], [-7.58, -0.47, 31.43], [-7.58, 2.3, 50.96], [-4.72, 2.3, 49.78], [-6.15, 0.92, 48.34], [-6.16, 3.67, 48.34], [-7.59, 2.3, 46.89], [-4.72, 2.3, 45.79], [-7.58, 2.3, 43.69], [-4.72, 2.3, 42.6], [-6.15, 0.92, 41.15], [-6.15, 3.67, 41.14], [-7.58, 2.3, 39.69], [-4.72, 2.3, 38.6], [-7.58, 2.3, 36.5], [-4.72, 2.3, 35.43], [-6.15, 0.92, 33.99], [-6.15, 3.67, 33.99], [-7.58, 2.29, 32.56], [-4.72, 2.31, 31.44], [-1.86, 2.3, 50.96], [-13.3, -0.45, 49.78], [-0.43, 0.92, 48.34], [-0.44, 3.67, 48.34], [-1.87, 2.3, 46.89], [-13.3, -0.45, 45.79], [-1.86, 2.3, 43.69], [-13.3, -0.45, 42.6], [-0.43, 0.92, 41.15], [-0.43, 3.67, 41.14], [-1.86, 2.3, 39.69], [-13.3, -0.45, 38.6], [-1.86, 2.3, 36.5], [-13.3, -0.45, 35.43], [-0.43, 0.92, 33.99], [-0.43, 3.67, 33.99], [-1.86, 2.29, 32.56], [-13.3, -0.45, 31.43], [-13.3, 2.3, 50.96], [-10.44, 2.3, 49.78], [-11.87, 0.92, 48.34], [-11.87, -1.83, 48.34], [-13.31, 2.3, 46.89], [-10.44, 2.3, 45.79], [-13.3, 2.3, 43.69], [-10.44, 2.3, 42.6], [-11.87, 0.92, 41.15], [-11.87, -1.83, 41.14], [-13.3, 2.3, 39.69], [-10.44, 2.3, 38.6], [-13.3, 2.3, 36.5], [-10.44, 2.3, 35.43], [-11.87, 0.92, 33.99], [-11.87, -1.83, 33.99], [-13.3, 2.3, 32.56], [-10.44, 2.3, 31.43]], "largest_force_eV_per_A": 0.033}, "run_times": ["structure search with the learned potential PET-MAD and D3 (198 atoms): 182 s on 16 vCPUs (AMD EPYC).", "r²SCAN+rVV10 potentials and edges of a bulk crystal in our DFT code, 2 runs (3 to 6 atoms): 6 to 9 s each on 16 vCPUs (AMD EPYC).", "HSE06 band edges of a bulk crystal in our DFT code, 2 runs (3 to 6 atoms): 14 to 17 s each on 16 vCPUs (AMD EPYC, Intel Xeon).", "r²SCAN+rVV10 relaxation of a slab in our DFT code, 3 runs (90 to 198 atoms): 69 to 1,411 s each on 16 vCPUs (Intel Xeon).", "r²SCAN+rVV10 single point of a slab in our DFT code, 3 runs (90 to 198 atoms): 77 to 224 s each on 16 vCPUs (Intel Xeon)."]}